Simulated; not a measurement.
{"property": "nucleation of a metal on a surface: a small cluster", "metal": "W", "atoms": 2, "substrate": "Si(111), with one H on each top Si atom", "series": ["W clusters on Si(111), with one H on each top Si atom, by the number of atoms", "Clusters of 2 atoms on Si(111), with one H on each top Si atom, by the metal", "Clusters of 2 W atoms, by the substrate"], "slab": "The slab was cut from the bulk crystal, with 3 bilayers and an H-capped back. The lowest bilayer and its H are held. Its cell has 72 atoms.", "method": "Plane-wave PAW DFT, with a dipole correction, a 2×2 k-mesh and 0.03 eV of Gaussian smearing, from which the energies are extrapolated to none. r²SCAN+rVV10 (cutoff 510 eV) chose the structures. PBEsol (510 eV) and rev-vdW-DF2 (510 eV) relaxed those again wherever they give a value, with no wider search. All are on r²SCAN+rVV10's lattice. HSE06+D3(BJ) (510 eV) gives single points on r²SCAN+rVV10's structures. In the DFT code each final energy had a search for lower electronic states with collinear spins, which doesn't try every magnetic order. There is no spin–orbit, zero-point or thermal term, and no vibrations were calculated. The free atom is in each method's lowest state, which needn't be the real atom's.", "search": "The learned potentials PET-MAD-S v1.6.0 and PET-OMat-S v1.0.0 (with D3) and a third one relaxed 430 random, grown and altered starts, and any that split or came within 4.3 Å of its periodic image was dropped. r²SCAN+rVV10 at 450 eV on a 1×1 k-mesh shifted off Γ began to relax 8 of their low structures, and went on with 2, of which 1 had the full settings. A potential also chose some of the relaxations' steps, but every structure here ends on DFT's own forces (at most 0.06 eV/Å, or 0.08 in the other relaxed methods).", "definitions": "On the learned potentials most of this metal's clusters break bonds of this surface, so flat and heaped ones aren't compared. The energies are of the lowest structure that was met by relaxing clusters onto the surface, and include any reaction, so the binding against free atoms is only a lower bound. A positive binding is a gain.", "known_errors": "This method missed our own marks against measurements. In r²SCAN+rVV10, dimers' binding on metals had a median error of 47% (0.09 eV; always guessing the measured median gives 34%), too strong in 6 of 14, with the right sign in 10 of 11 changes over 0.1 eV. Lone atoms' binding, nearly all on metals, had a median error of 26% (0.53 eV; always guessing the measured median gives 15%), too strong in 21 of 26, with the right sign in 48 of 62 changes over 0.1 eV. Whether the flat cluster of six is the lower gave the observed wetting in 50 of 59 pairs, and wrongly said 'wets' in 9 and 'does not wet' in 0, while guessing that metals alone are wetted gets 50. No nitride, silica or passivated face was among these. A search of twice the effort from another seed, on 5 random pairs of this sort, ended over 0.1 eV lower for 3 of 10 structures and as much higher for 1 (by at most 0.6 eV, or 4% of that one's binding against free atoms).", "doubts": ["Some of these results are doubtful; see the notes after them."], "energies_eV": {"binding per atom, against lone adatoms": {"r²SCAN+rVV10": 0.09, "PBEsol": -0.2, "rev-vdW-DF2": 0.14, "HSE06+D3(BJ)": 0.13}, "energy per atom over the bulk metal": {"r²SCAN+rVV10": 3.56, "PBEsol": 3.25, "rev-vdW-DF2": 3.31}, "binding per atom, against free atoms": {"r²SCAN+rVV10": 4.79, "PBEsol": 5.9, "rev-vdW-DF2": 5.42, "HSE06+D3(BJ)": 4.74}}, "agreement_on_the_sign": {"binding per atom, against lone adatoms": "the methods disagree"}, "structures_in_r²SCAN+rVV10": {"surface_cell_ang": [[11.53, 0.0], [-5.77, 9.99]], "lowest": {"shape": "a line", "distances_between_neighbours_ang": [2.26], "each_atom's_nearest_in_the_slab_ang": ["H 1.73, H 1.90, Si 2.44, Si 2.59, Si 2.59", "H 1.73, H 1.90, Si 2.44, Si 2.59, Si 2.59"], "heights_over_the_clean_slab's_highest_atom_but_H_ang": [1.6, 1.6], "slab_bonds_parted": {"H–Si": 3}, "largest_move_of_a_slab_atom_but_H_ang": 0.15, "atoms'_Hirshfeld_moments_muB": [0.0, 0.0], "moment_of_the_cell_muB": 0.0, "highest_filled_and_lowest_empty_level_on_the_mesh_from_the_vacuum_eV": [-5.59, -4.57], "binding_within_the_cluster_lifted_off_and_frozen_eV": 3.58, "binding_of_that_frozen_cluster_to_the_slab_eV": 6.01, "distance_to_its_periodic_image_ang": 9.3, "atoms_from_its_middle_ang": ["W 0.57 -0.98 0.00", "W -0.57 0.98 0.00"], "nearest_slab_atoms_ang": ["H 0.13 -1.83 1.44", "H -1.52 1.03 1.44", "H 0.68 0.39 1.31", "Si -0.65 -2.49 -1.49", "Si -2.48 0.69 -1.49", "Si -0.51 1.92 -2.41", "Si 1.41 -1.40 -2.41", "Si 1.48 0.86 -1.59", "H -0.54 4.03 -0.11", "H 3.22 -2.49 -0.11"]}}, "states_in_HSE06+D3(BJ)": {"lowest": {"moment_of_the_cell_muB": 0.0, "highest_filled_and_lowest_empty_level_on_the_mesh_from_the_vacuum_eV": [-5.81, -4.36]}, "clean slab": {"band_edges_from_the_vacuum_on_a_3x3_mesh_through_Gamma_eV": [-5.15, -3.44]}}, "lone_adatom": {"binding_against_the_free_atom_eV": {"r²SCAN+rVV10": 4.7, "PBEsol": 6.1, "rev-vdW-DF2": 5.28, "HSE06+D3(BJ)": 4.61}, "in_r²SCAN+rVV10": {"each_atom's_nearest_in_the_slab_ang": ["H 1.70, H 1.70, H 1.70, Si 2.41, Si 2.41, Si 2.41, Si 2.76, Si 2.76"], "heights_over_the_clean_slab's_highest_atom_but_H_ang": [0.86], "slab_bonds_parted": {"H–Si": 3}, "largest_move_of_a_slab_atom_but_H_ang": 0.08, "bader_charge_e": 0.87, "atoms'_Hirshfeld_moments_muB": [0.0], "moment_of_the_cell_muB": 0.0, "highest_filled_and_lowest_empty_level_on_the_mesh_from_the_vacuum_eV": [-5.42, -4.27]}}, "free_atom's_unpaired_electrons": {"r²SCAN+rVV10": 6.0, "PBEsol": 6.0, "rev-vdW-DF2": 6.0, "HSE06+D3(BJ)": 6.0}, "bulk_metal_cohesive_energy_eV": {"r²SCAN+rVV10": 8.35, "PBEsol": 9.14, "rev-vdW-DF2": 8.73}, "clean_slab_in_r²SCAN+rVV10": {"band_edges_from_the_vacuum_on_a_3x3_mesh_through_Gamma_eV": [-4.92, -3.63]}, "notes_on_the_results": {"doubts": ["On the learned potentials, bonds of the slab parted under 100% of the clusters of four that were let down on it. Such structures are many, so a lower one may well have been missed, for the lone adatom too."]}, "run_times": ["relaxations with a learned potential, and not DFT, 3 runs (73 to 74 atoms): 9 to 14 s each on one shared H100.", "search for a cluster's structures on the learned potential PET-MAD-S v1.6.0, 2 runs (73 to 74 atoms): 563 to 805 s each on 8 vCPUs (AMD EPYC).", "search for a cluster's structures on the learned potential PET-OMat-S v1.0.0, 2 runs (73 to 74 atoms): 418 to 535 s each on 8 vCPUs (AMD EPYC).", "r²SCAN+rVV10 points of a first look at a cluster, in the DFT code, 11 runs (73 to 74 atoms): 64 to 239 s each on 8 vCPUs (AMD EPYC, Intel Xeon).", "r²SCAN+rVV10 points of a first look at a cluster (first steps chosen on PET-MAD-S v1.6.0, corrected to them), in the DFT code, 3 runs (73 to 74 atoms): 80 to 145 s each on 8 vCPUs (AMD EPYC).", "r²SCAN+rVV10 points of a first look at a cluster (first steps chosen on PET-OMat-S v1.0.0, corrected to them), in the DFT code, 2 runs (73 to 74 atoms): 78 to 145 s each on 8 vCPUs (AMD EPYC).", "r²SCAN+rVV10 points that relax a cluster, in the DFT code, 3 runs (73 to 74 atoms): 18 to 55 s each on 8 vCPUs (AMD EPYC).", "r²SCAN+rVV10 points that relax a cluster, with the search for lower states, in the DFT code, 2 runs (73 to 74 atoms): 128 to 267 s each on 16 vCPUs (AMD EPYC).", "PBEsol points that relax a cluster, with the search for lower states, in the DFT code, 2 runs (73 to 74 atoms): 57 to 111 s each on 16 vCPUs (AMD EPYC).", "rev-vdW-DF2 points that relax a cluster, with the search for lower states, in the DFT code, 2 runs (73 to 74 atoms): 91 to 110 s each on 16 vCPUs (AMD EPYC).", "HSE06+D3(BJ) single point of a cluster on its slab, with the search for lower states, in the DFT code (74 atoms): 43 s on one H100.", "r²SCAN+rVV10 single points of a cluster lifted off its slab, with the search for lower states, in the DFT code (2 atoms): 83 s on 8 vCPUs (AMD EPYC).", "r²SCAN+rVV10 relaxation of a clean slab (72 atoms): 62 s on 16 vCPUs (AMD EPYC).", "test of whether clusters break a slab's bonds, on the learned potential PET-MAD-S v1.6.0 (76 atoms): 333 s on 4 vCPUs (AMD EPYC).", "test of whether clusters break a slab's bonds, on the learned potential PET-OMat-S v1.0.0 (76 atoms): 217 s on 4 vCPUs (AMD EPYC).", "drawing of a cluster's random starts, 5 runs (73 to 75 atoms): 2 s each on 4 vCPUs (AMD EPYC).", "PBEsol relaxation of a clean slab, 2 runs (72 atoms): 11 to 63 s each on 16 vCPUs (AMD EPYC).", "rev-vdW-DF2 relaxation of a clean slab, 2 runs (72 atoms): 18 to 55 s each on 16 vCPUs (AMD EPYC).", "HSE06+D3(BJ) single point of a cluster on its slab, with the search for lower states, in the DFT code (73 atoms): 26 s on one H200.", "r²SCAN+rVV10 single point of a clean slab, with the search for lower states, in the DFT code (72 atoms): 60 s on 16 vCPUs (AMD EPYC).", "r²SCAN+rVV10 states of a free atom in the DFT code (1 atoms): 32 s on 8 vCPUs (AMD EPYC).", "r²SCAN+rVV10 relaxation of a bulk metal in the DFT code (1 atoms): 8 s on 8 vCPUs (AMD EPYC).", "r²SCAN+rVV10 single point of a clean slab, for its band edges, in the DFT code (72 atoms): 10 s on one H200.", "PBEsol single point of a clean slab, with the search for lower states, in the DFT code (72 atoms): 51 s on 16 vCPUs (AMD EPYC).", "PBEsol states of a free atom in the DFT code (1 atoms): 14 s on 8 vCPUs (AMD EPYC).", "PBEsol relaxation of a bulk metal in the DFT code (1 atoms): 8 s on 8 vCPUs (AMD EPYC).", "rev-vdW-DF2 single point of a clean slab, with the search for lower states, in the DFT code (72 atoms): 53 s on 16 vCPUs (AMD EPYC).", "rev-vdW-DF2 states of a free atom in the DFT code (1 atoms): 27 s on 8 vCPUs (AMD EPYC).", "rev-vdW-DF2 relaxation of a bulk metal in the DFT code (1 atoms): 9 s on 8 vCPUs (AMD EPYC).", "HSE06+D3(BJ) single point of a clean slab, with the search for lower states, in the DFT code (72 atoms): 27 s on one H200.", "HSE06+D3(BJ) states of a free atom in the DFT code (1 atoms): 36 s on 8 vCPUs (AMD EPYC).", "HSE06+D3(BJ) single point of a clean slab, for its band edges, in the DFT code (72 atoms): 11 s on one H100."]}